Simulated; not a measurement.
{"series": "Local modes of Si on a site of In paired with another defect, in bixbyite In₂O₃", "what_changes": "the partner, with the pair's charge", "about": "These values are gathered from the members' own records, and the series may have further members that aren't given here. A pair of members is compared in the methods that have both. The methods disagree on it if two put it in opposite orders, each by more than any stated margin, and it's otherwise too close to tell if one is within that margin. Signs are counted likewise. A percentage is null where the mean size is within the margin. Agreement between methods doesn't show that they're right.", "quantities": [{"quantity": "the harmonic wavenumber of the highest local vibrational mode of the defect's light atoms and their neighbours, in cm⁻¹", "methods_and_checks": ["Plane-wave PAW DFT in VASP, by finite displacements, in cells of 64 to 224 sites. Each method relaxes the defect itself, on one fixed lattice. A mode counts as local only outside the host's phonon bands, so a defect with none may still vibrate faster than one whose mode lies in a gap between them. Another method's value is for the mode that is highest in r²SCAN, though it may not be that method's own highest. It's r²SCAN's value times their ratio, which may be from a smaller cell or fewer k-points. A small v is a vacancy. For modes of heavier atoms, r²SCAN passed a check against 45 measured lines in semiconductors, with none in an oxide. It found no mode for one. Its harmonic values of the rest were 2.0% off on average and 9% at worst, and its changes between defects in one host were 8% off, with the right sign in 269 of the 270 that were over 3%. HSE06 was about 2% off, and PBEsol and RPBE 3 to 4% too low."], "members": [{"member": "Si_In–v_In(-2)", "note": "In r²SCAN it lies 46% above the host's phonon bands. The light atom with the largest share is Si (34%), which is nearest to O at 1.63 Å and O at 1.68 Å.", "r²SCAN": 919.0, "HSE06": 927.0, "PBEsol": 887.0}, {"member": "Si_In–v_O(+3)", "note": "In r²SCAN it lies 33% above the host's phonon bands. The light atom with the largest share is Si (43%), which is nearest to O at 1.66 Å and O at 1.66 Å.", "r²SCAN": 836.0, "HSE06": 854.0}, {"member": "F_O–Si_In(+2)", "note": "In r²SCAN it lies 28% above the host's phonon bands. The light atom with the largest share is Si (37%), which is nearest to O at 1.67 Å and O at 1.69 Å.", "r²SCAN": 803.0, "HSE06": 810.0}, {"member": "Mg_In–Si_In(0)", "note": "In r²SCAN it lies 27% above the host's phonon bands. The light atom with the largest share is Si (47%), which is nearest to O at 1.67 Å and O at 1.69 Å. Its form may be metastable in r²SCAN.", "r²SCAN": 798.0, "HSE06": 813.0, "PBEsol": 753.0, "RPBE": 751.0}, {"member": "Al_In–Si_In(+1)", "note": "In r²SCAN it lies 28% above the host's phonon bands. The light atom with the largest share is Si (45%), which is nearest to O at 1.67 Å and O at 1.69 Å. Its form may be metastable in r²SCAN.", "r²SCAN": 803.0, "HSE06": 815.0}, {"member": "Si_In–Si_In(+2)", "note": "In r²SCAN it lies 37% above the host's phonon bands. The light atom with the largest share is Si (22%), which is nearest to O at 1.66 Å and O at 1.69 Å.", "r²SCAN": 857.0, "HSE06": 862.0}, {"member": "Si_In–Ti_In(+2)", "note": "In r²SCAN it lies 26% above the host's phonon bands. The light atom with the largest share is Si (30%), which is nearest to O at 1.68 Å and O at 1.69 Å.", "r²SCAN": 788.0, "HSE06": 793.0, "PBEsol": 757.0, "RPBE": 772.0}, {"member": "Si_In–Zn_In(0)", "note": "In r²SCAN it lies 30% above the host's phonon bands. The light atom with the largest share is Si (47%), which is nearest to O at 1.66 Å and O at 1.69 Å. Its form may be metastable in r²SCAN.", "r²SCAN": 813.0, "HSE06": 827.0, "PBEsol": 777.0, "RPBE": 776.0}, {"member": "Ga_In–Si_In(+1)", "note": "In r²SCAN it lies 30% above the host's phonon bands. The light atom with the largest share is Si (27%), which is nearest to O at 1.67 Å and O at 1.69 Å.", "r²SCAN": 819.0, "HSE06": 828.0, "PBEsol": 775.0, "RPBE": 786.0}, {"member": "Ge_In–Si_In(+2)", "note": "In r²SCAN it lies 32% above the host's phonon bands. The light atom with the largest share is Si (25%), which is nearest to O at 1.67 Å and O at 1.69 Å.", "r²SCAN": 827.0, "HSE06": 835.0, "PBEsol": 766.0, "RPBE": 780.0}, {"member": "Mo_In–Si_In(+2)", "note": "In r²SCAN it lies 26% above the host's phonon bands. The light atom with the largest share is Si (32%), which is nearest to O at 1.68 Å and O at 1.70 Å.", "r²SCAN": 788.0, "HSE06": 792.0}], "agreement": {"margin": 10.0, "all methods": {"on_each_member's_sign": {"agree": 11, "disagree": 0}, "on_each_pair's_order": {"agree": 40, "disagree": 2, "too_close_to_tell": 13}}, "HSE06 against r²SCAN": {"on_each_member's_sign": {"agree": 11, "disagree": 0}, "on_each_pair's_order": {"agree": 42, "disagree": 0, "too_close_to_tell": 13}, "mean_difference": 9.55, "mean_absolute_difference_as_percent_of_the_mean_size": 1.2, "mean_absolute_difference_in_changes_between_members_as_percent_of_their_mean_size": 13.3}, "PBEsol against r²SCAN": {"on_each_member's_sign": {"agree": 6, "disagree": 0}, "on_each_pair's_order": {"agree": 10, "disagree": 1, "too_close_to_tell": 4}, "mean_difference": -41.5, "mean_absolute_difference_as_percent_of_the_mean_size": 5.0, "mean_absolute_difference_in_changes_between_members_as_percent_of_their_mean_size": 26.3}, "RPBE against r²SCAN": {"on_each_member's_sign": {"agree": 5, "disagree": 0}, "on_each_pair's_order": {"agree": 4, "disagree": 0, "too_close_to_tell": 6}, "mean_difference": -36.0, "mean_absolute_difference_as_percent_of_the_mean_size": 4.4, "mean_absolute_difference_in_changes_between_members_as_percent_of_their_mean_size": 76.8}}}]}